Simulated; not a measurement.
{"formula": "Sr2TcO3N", "space_group": "Cmcm", "property": "Bader charges", "method": {"name": "r²SCAN, with Bader's analysis of the density", "program": "our DFT code", "known_error": "In our tests on over 100 crystals, our DFT code's and VASP's mean charges of an element differed by 0.01 e in the median, and by about 0.3 e at most, in perchlorates, where our DFT code's match a calculation with all the electrons."}, "notes": ["Sites are numbered by element in the order of the structure's list, and are given only where an element's atoms differ by 0.05 e or more.", "A Bader charge is not an oxidation state: in a salt it's usually smaller, and in an alloy it also counts how the atoms share the space.", "Our own script averages the atoms' charges, and gives any maximum of the density on a bond between two like atoms of a non-metal or metalloid to those atoms.", "The remaining notes are on the crystal's structure and ground state.", "r²SCAN can choose the wrong magnetic order, or give one to a crystal that really has none."], "caution": "The crystal's structure or ground state is in some doubt; see the notes after the results.", "values": {"mean_charges_e": {"Sr": 1.58, "Tc": 2.04, "O": -1.34, "N": -1.2}, "charges_of_unlike_sites_e": {"O1": -1.29, "O2": -1.36}, "mean_basin_volumes_Å3": {"Sr": 16.3, "Tc": 9.9, "O": 14.3, "N": 11.4}}, "structure": {"cell": {"a": 12.795, "b": 5.509, "c": 5.484}, "sites": [["Sr", "8g", 0.1468, 0.2286, 0.25], ["Tc", "4c", 0, 0.7209, 0.25], ["O", "4a", 0, 0, 0], ["O", "8g", 0.1615, 0.7524, 0.25], ["N", "4b", 0, 0.5, 0]], "relaxed_in": "r²SCAN", "starting_structure": "a guess, made by putting other elements into another crystal's structure, and relaxing or resizing it with learned potentials"}, "ground_state": {"method": "r²SCAN", "program": "our DFT code", "energy_above_hull_meV_per_atom": 0, "magnetic_order": "antiferromagnetic"}, "notes_on_the_results": {"notes": ["The remaining notes are on the crystal's structure and ground state.", "In its magnetic order, a distortion strains the crystal by up to 0.6%, which is averaged out in the structure that is given.", "Without a U, the gap in r²SCAN of a compound with moments on an open d shell can be several times too narrow."]}, "run_times": {"this_property": ["Our DFT code, r²SCAN single point with Bader charges (28 atoms, 288 k-points, spin-polarised): 96 s on 16 vCPUs (AMD EPYC)."]}}